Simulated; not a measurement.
{"property": "segregation of a dopant, solute or vacancy to a planar fault", "host": "Ru", "host_structure": "hcp", "fault": "coherent twin boundary on (1 0 -1 2)", "guest": "Ca on a site of Ru", "series": ["Guests on sites of Ru at the coherent twin boundary on (1 0 -1 2) in hcp Ru"], "definition": "A segregation energy is that of the cell with the guest at a site, less that with it at the reference, 8.2 Å from the fault's middle. A negative one means that the fault binds the guest. The crystal is mirrored across the boundary.", "method": "r²SCAN, with plane waves and PAW, in a fixed periodic cell of 264 sites, in which the faults lie 17 Å apart and the guest 10.3 Å from its images. The learned potential PET-MAD, which knows no charge, relaxed 15 starts, with the guest or its neighbours pushed off each site. r²SCAN relaxed every atom, from each ideal site, keeping each start's symmetry. The plane waves faded out smoothly about a cutoff of 450 eV, with Gaussian smearing of 0.2 eV, and energies are taken to zero width. It was relaxed on 3×3×1 k-points, and its energy is on 6×6×2. The DFT code's search for lower electronic states ran on each final structure, on the coarser mesh, and included magnetic ones. PBEsol and RPBE repeated the main sites as single points on r²SCAN's structures, at 360 and 360 eV. The structures were scaled by 0.996 for PBEsol and 1.011 for RPBE, which brings the pure host to that functional's own volume. There is no spin–orbit coupling, and no vibration or temperature. Neighbours are listed out to 3.22 Å, or to 1.22 times the nearest one's distance if that is more.", "known_errors": "These segregation energies haven't been checked against measurements. Wider or longer cells, or denser k-meshes, moved the energies of ten substitutional solutes in nonmagnetic elemental metals by 0.005 eV (5%) on average, and at most by 0.02. Larger cells weren't tried in compounds. A search with three times the starts and no symmetry changed one of 13 cases drawn at random, none of them an interstitial, by over 0.01 eV. That was Ni in TiN, by 0.06, which can leave its site in several directions. A metal's expansion is an estimate, corrected by the finer mesh's stress and a guessed stiffness, and can differ by 0.05 Å from its relaxed structure's.", "doubts": ["Some of these results are doubtful; see the notes after them."], "segregation_energy_on_the_tighter_site_in_the_fault's_middle_plane_eV": {"r2SCAN": 0.277, "PBEsol": 0.233, "RPBE": 0.302}, "agreement": "The methods agree on the sign. They span 0.069, or 25% of their mean size.", "lowest_site_near_the_fault": {"height_ang": 0.0, "segregation_energy_eV": {"r2SCAN": -1.35, "PBEsol": -1.331, "RPBE": -1.295}}, "sites": [{"height_ang": 0.0, "segregation_energy_eV": {"r2SCAN": 0.277, "PBEsol": 0.233, "RPBE": 0.302}, "r2SCAN": {"without_the_guest": {"neighbours_ang": "4 Ru at 2.530, 1 Ru at 2.589, 4 Ru at 2.641, 2 Ru at 2.704", "bader_charge_e": -0.01}, "neighbours_ang": "4 Ru at 2.614, 4 Ru at 2.706, 1 Ru at 2.756, 2 Ru at 2.814", "move_off_the_site_ang": 0.04, "bader_charge_e": 1.07, "segregation_on_the_coarser_mesh_eV": 0.28}}, {"height_ang": 0.0, "segregation_energy_eV": {"r2SCAN": -1.35, "PBEsol": -1.331, "RPBE": -1.295}, "r2SCAN": {"without_the_guest": {"neighbours_ang": "1 Ru at 2.589, 4 Ru at 2.669, 2 Ru at 2.704, 4 Ru at 2.928, 2 Ru at 2.934", "bader_charge_e": 0.01}, "neighbours_ang": "1 Ru at 2.682, 2 Ru at 2.792, 4 Ru at 2.820, 6 Ru at 3.007", "move_off_the_site_ang": 0.04, "bader_charge_e": 1.2, "segregation_on_the_coarser_mesh_eV": -1.34}}, {"height_ang": -1.31, "segregation_energy_eV": {"r2SCAN": -0.583}, "r2SCAN": {"without_the_guest": {"neighbours_ang": "1 Ru at 2.619, 2 Ru at 2.641, 2 Ru at 2.647, 2 Ru at 2.669, 2 Ru at 2.704, 2 Ru at 2.715, 1 Ru at 2.802", "bader_charge_e": -0.01}, "neighbours_ang": "2 Ru at 2.686, 1 Ru at 2.761, 4 Ru at 2.785, 2 Ru at 2.803, 2 Ru at 2.858, 1 Ru at 3.000", "move_off_the_site_ang": 0.16, "bader_charge_e": 1.15, "segregation_on_the_coarser_mesh_eV": -0.588}}, {"height_ang": -7.66, "segregation_energy_eV": {"r2SCAN": 0.044}, "r2SCAN": {"without_the_guest": {"neighbours_ang": "3 Ru at 2.635, 2 Ru at 2.644, 1 Ru at 2.652, 4 Ru at 2.704, 2 Ru at 2.709", "bader_charge_e": 0.0}, "neighbours_ang": "3 Ru at 2.736, 3 Ru at 2.754, 4 Ru at 2.786, 2 Ru at 2.791", "move_off_the_site_ang": 0.01, "bader_charge_e": 1.14, "segregation_on_the_coarser_mesh_eV": 0.057}}, {"height_ang": -8.18, "role": "the reference", "stands_at_eV": 0.0, "r2SCAN": {"without_the_guest": {"neighbours_ang": "4 Ru at 2.637, 2 Ru at 2.654, 2 Ru at 2.697, 2 Ru at 2.704, 2 Ru at 2.709", "bader_charge_e": 0.0}, "neighbours_ang": "2 Ru at 2.740, 4 Ru at 2.750, 4 Ru at 2.787, 2 Ru at 2.790", "move_off_the_site_ang": 0.0, "bader_charge_e": 1.14}}], "relaxation_volume_at_the_reference_from_the_cell's_pressure_r2SCAN_ang3": 7.9, "clean_fault_r2SCAN": {"energy_mJ_per_m2": 981, "expansion_along_the_normal_ang": 0.09, "volume_for_each_site_ang3": 13.57}, "perfect_crystal_r2SCAN": {"space_group": "P6_3/mmc (194)", "unstrained_cell_to_which_the_indices_refer": {"a_ang": 2.704, "b_ang": 2.704, "c_ang": 4.263, "alpha": 90.0, "beta": 90.0, "gamma": 120.0}, "bulk_modulus_at_fixed_shape_and_sites_GPa": 338}, "structures_r2SCAN": {"about": "The atoms are those nearest the guest, in Å from it, with z along the fault's normal.", "cell_ang": [[8.113, -6.333, 0.0], [8.113, 6.333, 0.0], [0.0, 0.0, 34.85]], "at_a_height_of_0.0_ang": ["Ca 0.000 0.000 0.000", "Ru -1.406 -0.936 -1.995", "Ru -1.406 -0.936 1.995", "Ru 1.406 -0.936 -1.995", "Ru 1.406 -0.936 1.995", "Ru -1.405 1.886 -1.339", "Ru -1.405 1.886 1.339", "Ru 1.405 1.886 -1.339", "Ru 1.405 1.886 1.339", "Ru 0.000 -2.756 0.000", "Ru 2.814 -0.019 0.000", "Ru -2.814 -0.019 0.000", "Ru 0.000 0.817 -3.408", "Ru 0.000 0.817 3.408", "Ru 0.000 3.694 0.000", "Ru 2.663 -2.598 0.000", "Ru -2.663 -2.598 0.000", "Ru 0.000 -2.899 -2.903", "Ru 0.000 -2.899 2.903", "Ru -2.702 0.844 -3.461", "Ru -2.702 0.844 3.461", "Ru 2.702 0.844 -3.461", "Ru 2.702 0.844 3.461", "Ru 0.000 3.417 -2.931", "Ru 0.000 3.417 2.931", "Ru 4.068 -0.921 -1.969", "Ru 4.068 -0.921 1.969", "Ru -4.068 -0.921 -1.969", "Ru -4.068 -0.921 1.969", "Ru -2.728 3.738 0.000"], "at_the_reference": ["Ca 0.000 0.000 0.000", "Ru 0.000 2.682 0.557", "Ru 0.000 -0.301 -2.726", "Ru -1.395 0.904 2.190", "Ru 1.395 0.904 2.190", "Ru 1.393 -2.093 -1.117", "Ru -1.393 -2.093 -1.117", "Ru 1.392 -1.791 1.614", "Ru -1.392 -1.791 1.614", "Ru 2.788 0.001 0.002", "Ru -2.788 0.001 0.002", "Ru -1.393 1.779 -1.637", "Ru 1.393 1.779 -1.637", "Ru 0.000 -0.853 3.641", "Ru -2.684 2.575 0.525", "Ru 2.684 2.575 0.525", "Ru 0.000 -3.726 0.518", "Ru 2.689 -0.285 -2.615", "Ru -2.689 -0.285 -2.615", "Ru 0.000 2.870 3.161", "Ru 0.000 -2.868 -3.165", "Ru 2.708 -0.859 3.676", "Ru -2.708 -0.859 3.676", "Ru -1.349 4.327 -1.061", "Ru 1.349 4.327 -1.061", "Ru 2.709 -3.757 0.520", "Ru -4.059 0.864 2.121", "Ru 4.059 0.864 2.121", "Ru -2.709 -3.757 0.520", "Ru 4.063 -2.027 -1.078"]}, "notes_on_the_results": {"doubts": ["The two farthest sites differ by 0.044 eV, or 3% of the largest energy near the fault, so the reference is that uncertain."]}, "run_times": ["r²SCAN relaxation of the perfect crystal, in the DFT code (2 atoms): 19 s on 8 vCPUs (AMD EPYC).", "a search of a boundary's structures on the learned potential PET-MAD (44 atoms): 78 s on 16 vCPUs (AMD EPYC).", "r²SCAN relaxation of a fault, with single points of it and of the perfect crystal, in the DFT code (44 atoms): 1,285 s on 16 vCPUs (AMD EPYC).", "a search of a guest's sites and forms on the learned potential PET-MAD (264 atoms): 63 s on 16 vCPUs (Intel Xeon).", "r²SCAN runs of the wide cell without a guest, in the DFT code, 2 runs (264 atoms): 627 to 813 s each on 16 vCPUs (AMD EPYC).", "r²SCAN relaxation and single point of a guest at one site, in the DFT code, 5 runs (264 atoms): 188 to 207 s each on one H200.", "PBEsol search for the perfect crystal's volume, in the DFT code (2 atoms): 7 s on 8 vCPUs (AMD EPYC).", "PBEsol single points on r²SCAN's structures, in the DFT code, 3 runs (264 atoms): 1,674 to 2,587 s each on 32 vCPUs (AMD EPYC).", "RPBE search for the perfect crystal's volume, in the DFT code (2 atoms): 9 s on 8 vCPUs (AMD EPYC).", "RPBE single points on r²SCAN's structures, in the DFT code, 3 runs (264 atoms): 1,779 to 3,713 s each on 32 vCPUs (AMD EPYC, Intel Xeon)."]}